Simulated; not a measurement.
{"formula": "Fr4Br3Cl", "space_group": "Pm-3m", "property": "relaxed structure and formation energy", "method": {"name": "r²SCAN+rVV10", "program": "dft", "known_error": "On compounds with a large volume per atom in our tests, it missed measured formation enthalpies by 0.06 eV per atom and volumes by 1.7% on average."}, "notes": ["A learned potential took the relaxation's first steps, and DFT finished it. No distortion of lower symmetry was looked for, except any that an order of spins or orbitals brings, so the crystal may be unstable against one.", "The values with spin–orbit coupling rest on a further run, with no atom moved. All the others leave it out.", "The hull is built from a list of measured and predicted phases of these elements, in the same method. Most of those were relaxed by a learned potential and then loosely by DFT, which in a few left the potential's cell as it was.", "A label such as Fr1 counts that element's sites, in the structure's order.", "The formation energy is relative to bcc Fr (a calculated form, as the solid has never been made), solid Br₂ and Cl₂ molecules.", "Our list of phases has no other structure of this formula, so none was compared.", "Nearly all the compounds of Fr from which the hull is built are copies of like elements' compounds, so a missing competing phase is likelier than usual.", "Francium has no stable isotope, so this crystal is radioactive.", "The gap of a halide in r²SCAN+rVV10 is typically 25 to 35% too narrow, by our tests.", "With spin–orbit coupling a gap in r²SCAN+rVV10 is usually too narrow, so it needn't be nearer the real one than the gap without."], "structure": {"cell": {"a": 7.303}, "sites": [["Fr", "1a", 0, 0, 0], ["Fr", "3c", 0, 0.5, 0.5], ["Br", "3d", 0.5, 0, 0], ["Cl", "1b", 0.5, 0.5, 0.5]], "relaxed_in": "r²SCAN+rVV10", "before_relaxation": {"source": "a guess, made by putting other elements into another crystal's structure, with its cell estimated from like compounds, by learned potentials and a fit to DFT's volumes", "space_group": "Pm-3m", "cell": {"a": 7.401}, "sites": [["Fr", "1a", 0, 0, 0], ["Fr", "3c", 0, 0.5, 0.5], ["Br", "3d", 0.5, 0, 0], ["Cl", "1b", 0.5, 0.5, 0.5]]}}, "values": {"formation_energy_eV_per_atom": -2.002, "energy_above_hull_meV_per_atom": 59, "band_gap_eV": 4.38, "gap_is_direct": true, "least_direct_gap_eV": 4.38, "density_g_per_cm3": 4.98, "volume_Å3_per_atom": 48.68, "magnetic_order": "none", "formation_energy_with_spin_orbit_eV_per_atom": -2.002, "band_gap_with_spin_orbit_eV": 4.12, "least_direct_gap_with_spin_orbit_eV": 4.12, "dimensions_of_bonding": 3, "is_polar": false, "nearest_neighbours_Å": {"Fr–Br": 3.65, "Fr–Cl": 3.65}, "neighbours": {"Fr1": "6 Br at 3.65 Å [FrBr₆ octahedron]", "Fr2": "4 Br at 3.65 Å and 2 Cl at 3.65 Å [FrBr₄Cl₂ octahedron]", "Br": "6 Fr at 3.65 Å", "Cl": "6 Fr at 3.65 Å"}, "lowest_mixture_of_other_formulas": [{"formula": "FrBr", "space_group": "Pm-3m", "share_of_atoms": 0.75, "formation_energy_eV_per_atom": -1.992, "structure_is_by_analogy": true}, {"formula": "FrCl", "space_group": "Pm-3m", "share_of_atoms": 0.25, "formation_energy_eV_per_atom": -2.266, "structure_is_by_analogy": true}], "energy_above_that_mixture_meV_per_atom": 59}, "notes_on_the_results": {"notes": ["The relaxed crystal is itself among the listed phases, one built by analogy with a form of Cs₄Br₃Cl.", "No moments survive from a start with parallel spins.", "The band gap is direct, at Γ."]}, "run_times": {"relaxation_and_ground_state": ["The learned potential PET-MAD, first guess at the structure, which DFT may not use (8 atoms): 14 s on 4 vCPUs (AMD EPYC).", "r²SCAN+rVV10 single point, 2 runs (8 atoms): 12 s (3×3×3 k-mesh) and 34 s (32 k-points, spin-polarised) on 4 vCPUs (AMD EPYC).", "r²SCAN+rVV10 relaxation (8 atoms, 32 k-points, 4 steps): 42 s on 4 vCPUs (AMD EPYC).", "r²SCAN+rVV10 relaxation (8 atoms, 5×5×5 k-mesh, 2 steps): 8 s on 16 vCPUs (AMD EPYC).", "r²SCAN+rVV10 single point with band energies, 2 runs (8 atoms, 32 k-points): 15 s (bands at 14 k-points) and 19 s (bands at 2 k-points) on 4 vCPUs (AMD EPYC).", "r²SCAN+rVV10+SOC single point with band energies, 2 runs (8 atoms, 3×3×3 k-mesh): 31 s (bands at 6 k-points) and 94 s (with a search for the band edges over many further k-points) on 16 vCPUs (Intel Xeon).", "Together these used 45 vCPU-minutes."]}}